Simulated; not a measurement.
{"material": "Pm-3m RuAl(100) on Pnma NaMgF₃(001)", "family": "metals on semiconductors and insulators", "design": {"substrate": "NaMgF3", "film": "RuAl", "fit": 1}, "method": "One abrupt interface between two stoichiometric slabs in vacuum, at 0 K, with the film strained to the substrate. Indices are on the axes of each space group's standard setting. Each crystal was relaxed beforehand in r²SCAN+rVV10 in VASP. The learned potential PET-MAD ranked its faces and endings, and with D3 chose the arrangement, and but for magnetic metals and some other magnets set the film's thinning and inner displacements and each slab's far face, which DFT holds as they are. r²SCAN+rVV10 in our DFT code (PAW, 480 eV, dipole correction) relaxed up to 6 Å on each side of the interface, and the same atoms of each slab alone, for up to three pairs of endings. The values are those of the pair with the highest work of separation less the cost of its two cuts, which is the potential's less what the bare slabs gain in DFT. Band edges are those of the unstrained bulk crystals in HSE06, plus any spin–orbit shift from r²SCAN in VASP, lined up by the atoms' potentials in each slab's middle, and followed to the interface along any field there.", "check_against_measurements": {"summary": "The barriers were compared with published measurements on 249 pairs, whatever face was measured and with a pair's two barriers related by its measured gap, and were 0.45 eV off for electrons and 0.53 for holes (root mean square), with the largest misses on wide gaps. Their differences between two substrates under one metal beat predicting none, though for electrons only narrowly without the gaps of over 5 eV, but those between two metals on one substrate didn't: they were 0.44 eV off against 0.38, though 70% of those measured at 0.2 eV or more had the right sign. The works were compared with those of 62 pairs, mostly from liquid drops on ceramics or glass and then raised by 28% (the median by which the solid metals' calculated surface energies exceed their liquids' measured surface tensions), and were 0.76 J/m² too high on average, most of all on nitrides, SiC and diamond, and their differences were worse than predicting none (1.04 against 0.54 J/m²). The dipole is unchecked. Where two metals' barriers were calculated to differ by 0.65 eV or more, the measured difference was typically a third of that, so a ranking of metals is the calculation's, and may not hold in real contacts. The 25 electron barriers that were calculated at 0.6 eV or less, with 1.5 eV or more for holes, were 0.5 eV too low on average. About a fifth of the library was added after this comparison: most of its magnets, ordered alloys and semimetals, every crystal of over 24 atoms, and those with Pr, Nd or a noble gas. Eleven electron barriers with those metals, seven of them Cr's, were then 0.77 eV off, or 0.43 without Cr on BN, which was 2.2 eV too low. Three more were stopped unfinished.", "properties": {"electron barrier": {"bar": "missed, with an error in a change of substrate of 0.63 eV, against a bar of 0.40 and 1.31 for predicting no change", "least_change_taken_as_resolved": "0.65 eV"}, "hole barrier": {"bar": "missed, with an error in a change of substrate of 0.80 eV, against a bar of 0.40 and 1.71 for predicting no change", "least_change_taken_as_resolved": "0.8 eV"}}, "failed": {"a barrier's change between two metals on one substrate": "an error of 0.44 eV, against a bar of 0.40 and 0.38 for predicting no change", "work of separation": "an error in a change of 1.04 J/m², against a bar of 0.45 and 0.54 for predicting no change"}}, "known_limit": "Against measurements of liquid metals on crystals with a gap, this method's works of separation did worse than predicting no change. They are those of ideal, clean faces, and can be many times the measured ones, above all on diamond, SiC and nitrides.", "warnings": ["Nothing tests how far the two crystals would react in time, or whether this interface could be grown. Other faces, endings or oxygen contents can give very different values."], "substrate": {"formula": "NaMgF3", "space_group": "Pnma", "lattice_lengths_A": [5.442, 7.553, 5.269], "face": "(001)", "cells_in_the_ending": 1, "outer_planes_before_relaxing": "F₂, F at 0.5 Å, Na₂Mg₂ at 1.0 Å, F at 1.6 Å", "on_the_relaxed_bare_face": "each element's outermost atom lies at a depth of 0.0 Å for F, 0.5 Å for Na and 0.9 Å for Mg", "hse06_gap_eV": 9.61, "r2scan_rvv10_gap_without_spin_orbit_coupling_eV": 8.16, "spin_orbit_coupling_included": false, "bare_ionisation_energy_eV": 10.26, "bare_electron_affinity_eV": 0.65}, "film": {"formula": "RuAl", "space_group": "Pm-3m", "lattice_lengths_A": [2.979, 2.979, 2.979], "face": "(100)", "cells_in_the_ending": 1, "outer_planes_before_relaxing": "Ru, Al at 1.5 Å, Ru at 3.0 Å", "on_the_relaxed_bare_face": "each element's outermost atom lies at a depth of 0.0 Å for Ru and 1.1 Å for Al", "note": "The lattice lengths are the unstrained crystal's, and the bare levels the strained film's.", "bare_work_function_eV": 4.33}, "fit": "9 cells of RuAl(100) on 2 of NaMgF₃(001), with [01-3] along [110], in 82.2 Å² and 212 atoms; the film is strained by +4.3% and −1.3% in the plane and −1.1% along its normal", "values": {"electron_barrier_eV": 3.06, "hole_barrier_eV": 6.55, "work_of_separation_J_per_m2": 0.91, "shortest_distance_across_A": 2.16, "interface_dipole_eV": 0.63}, "standard_errors": {}, "definitions": {"electron_barrier_eV": "The substrate's conduction edge less the Fermi level.", "hole_barrier_eV": "The Fermi level less the substrate's valence edge.", "work_of_separation_J_per_m2": "The energy to part the interface into two relaxed slabs, with the film still strained.", "shortest_distance_across_A": "The shortest distance between an atom of the substrate and one of the film.", "interface_dipole_eV": "How far joining raises the film's levels against the substrate's, from where a common vacuum level puts them."}, "search": ["the learned potential PET-MAD, with D3's dispersion, relaxed 32 placings of 2 pairs of endings, and has a work of separation of 1.12 J/m² for this one", "NaMgF₃ ends, before relaxing and in one cell of its face, in F₂, F at 0.5 Å, Na₂Mg₂ at 1.0 Å, F at 1.6 Å", "RuAl ends, before relaxing and in one cell of its face, in Ru, Al at 1.5 Å, Ru at 3.0 Å"], "other_endings": ["in the same DFT with RuAl ending in Al, Ru at 1.5 Å, Al at 3.0 Å, which ranks 0.21 J/m² behind: electron barrier 1.31 eV, hole barrier 8.30 eV, dipole +1.37 eV and work of separation 0.79 J/m², with a bare work function of 3.34 eV for RuAl and Al–F nearest across (its joined cell's furthest atom, of F, moved 0.69 Å)"], "bonding": "shortest distance across 2.16 Å (Ru–F, the film's atom first); contacts within 1.17 times their covalent radii and 0.7 Å of both atoms' shortest: Ru–F 7.3 per nm² at 2.16–2.34 Å, Ru–Na 3.6 per nm² at 3.18–3.50 Å", "structure": {"cell_A": [[5.442, 7.553, 0.0], [-5.442, 7.553, 0.0], [0.0, 0.0, 43.2]], "symbols": "F F F Na Mg Mg Na F F F F F F Na Mg Mg Na F F F F F F Na Mg Mg Na F F F F F F Na Mg Mg Na F F F F F F Na Mg Mg Na F F F F F F Na Mg Mg Na F F F F F F Na Mg Mg Na F F F F F F Na Mg Mg Na F F F F F F Na Mg Mg Na F F F F F F Na Mg Mg Na F F F F F F Na Mg Mg Na F F F F F F Na Mg Mg Na F F F F F F Na Mg Mg Na F F F F F F Na Mg Mg Na F F F Al Ru Al Ru Al Ru Al Ru Al Ru Al Ru Al Ru Al Ru Al Ru Al Ru Al Ru Al Ru Al Ru Al Ru Al Ru Al Ru Al Ru Al Ru Al Ru Al Ru Al Ru Al Ru Al Ru Al Ru Al Ru Al Ru Al Ru Al Ru Al Ru Al Ru Al Ru Al Ru Al Ru Al Ru Al Ru Al Ru", "substrate_atoms": 140, "positions_from_the_learned_potential_A": [[1.72, 3.71, 6.8], [-3.72, 7.63, 6.79], [-0.27, 5.67, 7.12], [-2.67, 9.44, 7.56], [-5.35, 7.49, 7.74], [0.09, 3.84, 7.75], [2.76, 5.67, 7.3], [-0.3, 9.44, 7.71], [-1.64, 11.6, 8.7], [3.81, 7.28, 8.7], [0.99, 4.09, 9.41], [0.99, 7.24, 9.41], [-2.94, 9.44, 9.82], [-0.32, 13.22, 10.34], [-2.74, 7.56, 10.33], [2.7, 3.78, 10.33], [0.24, 1.89, 10.41], [2.88, 5.67, 10.82], [-1.13, 10.95, 11.41], [-1.12, 7.93, 11.41], [1.62, 3.4, 11.96], [-3.82, 7.93, 11.96], [0.17, 5.66, 12.5], [-2.43, 9.44, 12.93], [0.0, 0.0, 13.0], [0.0, 3.78, 13.0], [2.43, 5.66, 13.08], [-0.17, 9.44, 13.51], [-1.62, 11.71, 14.05], [3.82, 7.17, 14.05], [1.1, 4.16, 14.59], [1.1, 7.17, 14.59], [-2.89, 9.44, 15.13], [-0.3, 13.22, 15.57], [-2.72, 7.55, 15.64], [2.72, 3.78, 15.64], [0.3, 1.89, 15.71], [2.89, 5.66, 16.15], [-1.1, 10.95, 16.69], [-1.1, 7.93, 16.69], [1.62, 3.4, 17.23], [-3.82, 7.93, 17.23], [0.17, 5.66, 17.76], [-2.43, 9.44, 18.2], [0.0, 0.0, 18.27], [0.0, 3.78, 18.27], [2.43, 5.66, 18.35], [-0.17, 9.44, 18.78], [-1.62, 11.73, 19.32], [3.82, 7.19, 19.36], [1.11, 4.15, 19.88], [1.11, 7.2, 19.9], [-2.83, 9.43, 20.43], [-0.3, 13.22, 20.83], [-2.7, 7.53, 20.93], [-2.69, 11.33, 20.91], [0.32, 1.89, 20.92], [2.89, 5.68, 21.47], [-1.0, 11.04, 21.88], [-1.02, 7.84, 21.89], [1.62, 3.34, 22.45], [-3.83, 7.87, 22.53], [0.32, 5.65, 23.15], [-2.67, 9.39, 23.81], [0.02, 0.08, 23.57], [0.08, 3.78, 23.48], [2.62, 5.92, 23.67], [-0.31, 9.38, 24.04], [-1.99, 11.53, 24.26], [3.76, 7.67, 24.41], [1.72, 11.26, 6.8], [1.72, 7.63, 6.79], [-0.27, 13.22, 7.12], [2.77, 9.44, 7.56], [0.09, 7.49, 7.74], [0.09, 11.39, 7.75], [-2.69, 5.67, 7.3], [-0.3, 1.89, 7.71], [-1.64, 4.05, 8.7], [-1.63, 7.28, 8.7], [0.99, 11.64, 9.41], [-4.45, 7.24, 9.41], [2.5, 9.44, 9.82], [-0.32, 5.67, 10.34], [2.7, 7.56, 10.33], [2.7, 11.33, 10.33], [0.24, 9.44, 10.41], [-2.56, 5.67, 10.82], [-1.13, 3.4, 11.41], [4.32, 7.93, 11.41], [1.62, 10.95, 11.96], [1.62, 7.93, 11.96], [0.17, 13.22, 12.5], [3.02, 9.44, 12.93], [-0.0, 7.55, 13.0], [-0.0, 11.33, 13.0], [-3.02, 5.66, 13.08], [-0.17, 1.89, 13.51], [-1.62, 4.16, 14.05], [-1.62, 7.17, 14.05], [1.1, 11.71, 14.59], [-4.34, 7.17, 14.59], [2.55, 9.44, 15.13], [-0.3, 5.66, 15.57], [2.72, 7.55, 15.64], [2.72, 11.33, 15.64], [0.3, 9.44, 15.71], [-2.55, 5.66, 16.15], [-1.1, 3.4, 16.69], [4.34, 7.93, 16.69], [1.62, 10.95, 17.23], [1.62, 7.93, 17.23], [0.17, 13.22, 17.76], [3.02, 9.44, 18.2], [-0.0, 7.55, 18.27], [-0.0, 11.33, 18.27], [-3.02, 5.66, 18.35], [-0.17, 1.89, 18.78], [-1.61, 4.14, 19.39], [-1.61, 7.14, 19.34], [1.1, 11.7, 19.9], [-4.33, 7.17, 19.88], [2.51, 9.45, 20.51], [-0.29, 5.69, 20.81], [2.72, 7.56, 20.96], [2.7, 11.33, 20.96], [0.24, 9.42, 20.95], [-2.54, 5.64, 21.49], [-1.13, 3.31, 22.05], [4.42, 7.9, 21.94], [1.58, 11.07, 22.69], [1.62, 7.92, 22.67], [0.11, 13.24, 23.46], [2.89, 9.57, 23.7], [-0.12, 7.5, 23.59], [-0.18, 11.29, 23.62], [-3.02, 5.47, 23.68], [0.27, 1.95, 24.15], [-1.5, 4.12, 24.52], [-1.94, 7.24, 24.3], [-0.72, 6.83, 36.41], [-2.83, 7.25, 35.18], [-0.72, 6.83, 33.62], [-2.83, 7.25, 32.19], [-0.72, 6.82, 30.73], [-2.85, 7.29, 29.26], [-0.78, 6.95, 27.87], [-2.72, 7.24, 26.33], [1.7, 8.51, 36.41], [-0.42, 8.93, 35.18], [1.7, 8.51, 33.62], [-0.41, 8.93, 32.19], [1.71, 8.52, 30.72], [-0.41, 8.94, 29.28], [1.73, 8.45, 27.85], [-0.21, 9.02, 26.38], [-1.32, 2.64, 36.41], [2.0, 10.61, 35.18], [-1.32, 2.64, 33.62], [2.0, 10.61, 32.19], [-1.34, 2.65, 30.71], [2.0, 10.64, 29.18], [-1.36, 2.64, 27.71], [1.55, 10.74, 26.42], [1.1, 4.32, 36.41], [-1.02, 4.73, 35.18], [1.1, 4.32, 33.62], [-1.02, 4.74, 32.19], [1.07, 4.3, 30.74], [-0.98, 4.73, 29.18], [1.2, 4.18, 27.83], [-0.72, 4.86, 26.34], [3.51, 5.99, 36.41], [1.4, 6.41, 35.18], [3.52, 5.99, 33.62], [1.4, 6.41, 32.19], [3.52, 6.0, 30.73], [1.39, 6.39, 29.27], [3.51, 5.94, 27.8], [1.15, 6.33, 26.41], [-4.95, 7.67, 36.41], [3.82, 8.09, 35.18], [-4.95, 7.67, 33.62], [3.82, 8.09, 32.19], [-4.95, 7.66, 30.74], [3.85, 8.09, 29.24], [-4.88, 7.63, 27.69], [3.78, 7.99, 26.48], [-2.53, 9.35, 36.41], [0.79, 2.22, 35.18], [-2.53, 9.35, 33.62], [0.79, 2.22, 32.19], [-2.54, 9.34, 30.74], [0.77, 2.17, 29.25], [-2.55, 9.36, 27.69], [0.7, 2.2, 26.37], [-0.11, 11.03, 36.41], [-2.23, 11.45, 35.18], [-0.11, 11.03, 33.62], [-2.23, 11.45, 32.19], [-0.09, 11.04, 30.74], [-2.26, 11.44, 29.32], [-0.29, 11.04, 27.95], [-2.19, 11.5, 26.38], [-3.14, 5.16, 36.41], [0.19, 13.12, 35.18], [-3.14, 5.15, 33.62], [0.19, 13.13, 32.19], [-3.12, 5.15, 30.71], [0.21, 13.14, 29.24], [-3.04, 5.24, 27.79], [0.34, 12.9, 26.37]], "relaxed_positions_A": [[1.72, 3.71, 6.8], [-3.72, 7.63, 6.79], [-0.27, 5.67, 7.12], [-2.67, 9.44, 7.56], [-5.35, 7.49, 7.74], [0.09, 3.84, 7.75], [2.76, 5.67, 7.3], [-0.3, 9.44, 7.71], [-1.64, 11.6, 8.7], [3.81, 7.28, 8.7], [0.99, 4.09, 9.41], [0.99, 7.24, 9.41], [-2.94, 9.44, 9.82], [-0.32, 13.22, 10.34], [-2.74, 7.56, 10.33], [2.7, 3.78, 10.33], [0.24, 1.89, 10.41], [2.88, 5.67, 10.82], [-1.13, 10.95, 11.41], [-1.12, 7.93, 11.41], [1.62, 3.4, 11.96], [-3.82, 7.93, 11.96], [0.17, 5.66, 12.5], [-2.43, 9.44, 12.93], [0.0, 0.0, 13.0], [0.0, 3.78, 13.0], [2.43, 5.66, 13.08], [-0.17, 9.44, 13.51], [-1.62, 11.71, 14.05], [3.82, 7.17, 14.05], [1.1, 4.16, 14.59], [1.1, 7.17, 14.59], [-2.89, 9.44, 15.13], [-0.3, 13.22, 15.57], [-2.72, 7.55, 15.64], [2.72, 3.78, 15.64], [0.3, 1.89, 15.71], [2.89, 5.66, 16.15], [-1.1, 10.95, 16.69], [-1.1, 7.93, 16.69], [1.62, 3.4, 17.23], [-3.82, 7.93, 17.23], [0.17, 5.66, 17.76], [-2.43, 9.44, 18.2], [0.0, 0.0, 18.27], [0.0, 3.78, 18.27], [2.43, 5.66, 18.35], [-0.17, 9.44, 18.78], [-1.63, 11.72, 19.31], [3.8, 7.19, 19.33], [1.12, 4.15, 19.87], [1.1, 7.18, 19.89], [-2.85, 9.43, 20.42], [-0.28, 13.21, 20.88], [-2.71, 7.54, 20.92], [-2.69, 11.33, 20.93], [0.34, 1.9, 20.94], [2.9, 5.67, 21.45], [-0.99, 11.01, 21.87], [-1.03, 7.82, 21.91], [1.63, 3.38, 22.49], [-3.8, 7.87, 22.54], [0.29, 5.66, 23.22], [-2.7, 9.42, 23.89], [-0.0, 0.04, 23.53], [0.02, 3.77, 23.48], [2.57, 5.85, 23.65], [-0.25, 9.4, 24.08], [-1.92, 11.54, 24.28], [3.73, 7.57, 24.35], [1.72, 11.26, 6.8], [1.72, 7.63, 6.79], [-0.27, 13.22, 7.12], [2.77, 9.44, 7.56], [0.09, 7.49, 7.74], [0.09, 11.39, 7.75], [-2.69, 5.67, 7.3], [-0.3, 1.89, 7.71], [-1.64, 4.05, 8.7], [-1.63, 7.28, 8.7], [0.99, 11.64, 9.41], [-4.45, 7.24, 9.41], [2.5, 9.44, 9.82], [-0.32, 5.67, 10.34], [2.7, 7.56, 10.33], [2.7, 11.33, 10.33], [0.24, 9.44, 10.41], [-2.56, 5.67, 10.82], [-1.13, 3.4, 11.41], [4.32, 7.93, 11.41], [1.62, 10.95, 11.96], [1.62, 7.93, 11.96], [0.17, 13.22, 12.5], [3.02, 9.44, 12.93], [0.0, 7.55, 13.0], [0.0, 11.33, 13.0], [-3.02, 5.66, 13.08], [-0.17, 1.89, 13.51], [-1.62, 4.16, 14.05], [-1.62, 7.17, 14.05], [1.1, 11.71, 14.59], [-4.34, 7.17, 14.59], [2.55, 9.44, 15.13], [-0.3, 5.66, 15.57], [2.72, 7.55, 15.64], [2.72, 11.33, 15.64], [0.3, 9.44, 15.71], [-2.55, 5.66, 16.15], [-1.1, 3.4, 16.69], [4.34, 7.93, 16.69], [1.62, 10.95, 17.23], [1.62, 7.93, 17.23], [0.17, 13.22, 17.76], [3.02, 9.44, 18.2], [0.0, 7.55, 18.27], [0.0, 11.33, 18.27], [-3.02, 5.66, 18.35], [-0.17, 1.89, 18.78], [-1.63, 4.14, 19.33], [-1.62, 7.16, 19.32], [1.11, 11.71, 19.88], [-4.33, 7.17, 19.87], [2.5, 9.44, 20.46], [-0.27, 5.66, 20.86], [2.72, 7.57, 20.96], [2.71, 11.31, 20.94], [0.26, 9.39, 20.98], [-2.54, 5.64, 21.43], [-1.04, 3.4, 21.89], [4.43, 7.91, 21.88], [1.6, 11.02, 22.64], [1.59, 7.91, 22.63], [0.16, 13.23, 23.24], [2.79, 9.51, 23.82], [-0.14, 7.52, 23.6], [-0.13, 11.31, 23.6], [-3.0, 5.57, 23.59], [0.18, 1.92, 24.1], [-1.66, 4.02, 24.34], [-1.91, 7.3, 24.44], [-0.68, 6.82, 36.48], [-2.79, 7.23, 35.25], [-0.68, 6.82, 33.69], [-2.79, 7.24, 32.26], [-0.67, 6.81, 30.8], [-2.79, 7.31, 29.29], [-0.78, 6.83, 27.69], [-3.01, 7.05, 26.35], [1.74, 8.5, 36.48], [-0.38, 8.91, 35.25], [1.74, 8.49, 33.69], [-0.37, 8.91, 32.26], [1.72, 8.48, 30.79], [-0.4, 8.86, 29.27], [1.77, 8.66, 27.9], [-0.16, 9.04, 26.4], [-1.28, 2.62, 36.48], [2.04, 10.59, 35.25], [-1.28, 2.62, 33.69], [2.04, 10.59, 32.26], [-1.27, 2.63, 30.79], [2.03, 10.63, 29.38], [-1.31, 2.56, 27.92], [1.88, 10.91, 26.52], [1.14, 4.3, 36.48], [-0.98, 4.72, 35.25], [1.14, 4.3, 33.69], [-0.98, 4.72, 32.26], [1.14, 4.3, 30.81], [-0.91, 4.73, 29.31], [1.07, 4.11, 27.71], [-1.21, 4.55, 26.43], [3.56, 5.98, 36.48], [1.44, 6.4, 35.25], [3.56, 5.98, 33.69], [1.44, 6.4, 32.26], [3.54, 5.96, 30.8], [1.44, 6.37, 29.15], [3.78, 5.92, 27.96], [1.62, 6.41, 26.71], [-4.91, 7.66, 36.48], [3.86, 8.07, 35.25], [-4.91, 7.66, 33.69], [3.86, 8.08, 32.26], [-4.91, 7.67, 30.81], [3.82, 8.05, 29.36], [-4.95, 7.7, 27.91], [3.76, 7.92, 26.51], [-2.49, 9.34, 36.48], [0.83, 2.2, 35.25], [-2.49, 9.33, 33.69], [0.84, 2.2, 32.26], [-2.49, 9.34, 30.81], [0.84, 2.19, 29.32], [-2.56, 9.37, 27.64], [0.59, 2.07, 26.34], [-0.07, 11.01, 36.48], [-2.19, 11.43, 35.25], [-0.07, 11.01, 33.69], [-2.19, 11.43, 32.26], [-0.11, 10.98, 30.8], [-2.26, 11.43, 29.31], [-0.19, 10.99, 27.97], [-2.13, 11.63, 26.43], [-3.1, 5.14, 36.48], [0.23, 13.11, 35.25], [-3.09, 5.14, 33.69], [0.23, 13.11, 32.26], [-3.04, 5.17, 30.82], [0.29, 13.09, 29.39], [-2.99, 5.19, 28.07], [0.52, 13.0, 26.51]], "largest_force_eV_per_A": 0.075}, "run_times": ["structure search with the learned potential PET-MAD and D3 (212 atoms): 426 s on 16 vCPUs (AMD EPYC).", "r²SCAN+rVV10 potentials and edges of a bulk crystal in our DFT code (20 atoms): 5 s on 16 vCPUs (AMD EPYC).", "HSE06 band edges of a bulk crystal in our DFT code (20 atoms): 13 s on 16 vCPUs (AMD EPYC).", "r²SCAN+rVV10 relaxation of a slab in our DFT code, 5 runs (72 to 212 atoms): 39 to 2,016 s each on 16 vCPUs (Intel Xeon).", "r²SCAN+rVV10 single point of a slab in our DFT code, 5 runs (72 to 212 atoms): 54 to 603 s each on 16 vCPUs (Intel Xeon)."]}